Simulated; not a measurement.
{"material": "Pm-3m TmMg(100) on Fm-3m KH(100)", "family": "metals on semiconductors and insulators", "design": {"substrate": "KH", "film": "TmMg", "fit": 1}, "method": "One abrupt interface between two stoichiometric slabs in vacuum, at 0 K, with the film strained to the substrate. Indices are on the axes of each space group's standard setting. Each crystal was relaxed beforehand in r²SCAN+rVV10 in VASP. The learned potential PET-MAD ranked its faces and endings, and with D3 chose the arrangement, and but for magnetic metals and some other magnets set the film's thinning and inner displacements and each slab's far face, which DFT holds as they are. r²SCAN+rVV10 in our DFT code (PAW, 480 eV, dipole correction) relaxed up to 6 Å on each side of the interface, and the same atoms of each slab alone, for up to three pairs of endings. The values are those of the pair with the highest work of separation less the cost of its two cuts, which is the potential's less what the bare slabs gain in DFT. Band edges are those of the unstrained bulk crystals in HSE06, plus any spin–orbit shift from r²SCAN in VASP, lined up by the atoms' potentials in each slab's middle, and followed to the interface along any field there.", "check_against_measurements": {"summary": "The barriers were compared with published measurements on 249 pairs, whatever face was measured and with a pair's two barriers related by its measured gap, and were 0.45 eV off for electrons and 0.53 for holes (root mean square), with the largest misses on wide gaps. Their differences between two substrates under one metal beat predicting none, though for electrons only narrowly without the gaps of over 5 eV, but those between two metals on one substrate didn't: they were 0.44 eV off against 0.38, though 70% of those measured at 0.2 eV or more had the right sign. The works were compared with those of 62 pairs, mostly from liquid drops on ceramics or glass and then raised by 28% (the median by which the solid metals' calculated surface energies exceed their liquids' measured surface tensions), and were 0.76 J/m² too high on average, most of all on nitrides, SiC and diamond, and their differences were worse than predicting none (1.04 against 0.54 J/m²). The dipole is unchecked. Where two metals' barriers were calculated to differ by 0.65 eV or more, the measured difference was typically a third of that, so a ranking of metals is the calculation's, and may not hold in real contacts. The 25 electron barriers that were calculated at 0.6 eV or less, with 1.5 eV or more for holes, were 0.5 eV too low on average. About a fifth of the library was added after this comparison: most of its magnets, ordered alloys and semimetals, every crystal of over 24 atoms, and those with Pr, Nd or a noble gas. Eleven electron barriers with those metals, seven of them Cr's, were then 0.77 eV off, or 0.43 without Cr on BN, which was 2.2 eV too low. Three more were stopped unfinished.", "properties": {"electron barrier": {"bar": "missed, with an error in a change of substrate of 0.63 eV, against a bar of 0.40 and 1.31 for predicting no change", "least_change_taken_as_resolved": "0.65 eV"}, "hole barrier": {"bar": "missed, with an error in a change of substrate of 0.80 eV, against a bar of 0.40 and 1.71 for predicting no change", "least_change_taken_as_resolved": "0.8 eV"}}, "failed": {"a barrier's change between two metals on one substrate": "an error of 0.44 eV, against a bar of 0.40 and 0.38 for predicting no change", "work of separation": "an error in a change of 1.04 J/m², against a bar of 0.45 and 0.54 for predicting no change"}}, "known_limit": "Against measurements of liquid metals on crystals with a gap, this method's works of separation did worse than predicting no change. They are those of ideal, clean faces, and can be many times the measured ones, above all on diamond, SiC and nitrides. Where our DFT code holds a lanthanide's 4f shell in the core, it uses pslibrary's PAW files with an added f projector. That projector was set by agreement with VASP, so a repeat in VASP isn't wholly independent. Our DFT code often warns that a k-mesh, which is shifted off Γ, lacks the crystal's symmetry. For 107 bulk crystals with that warning, the HSE06 gaps were within 0.1 eV of VASP's. Its effect on the slabs is untested.", "warnings": ["The 4f electrons of Tm are held in the core, as for a trivalent atom, by pslibrary's PAW files with an added f projector that was set by agreement with VASP.", "Nothing tests how far the two crystals would react in time, or whether this interface could be grown. Other faces, endings or oxygen contents can give very different values."], "caution": "Some of these results are doubtful; see the notes after them.", "substrate": {"formula": "KH", "space_group": "Fm-3m", "lattice_lengths_A": [5.623, 5.623, 5.623], "face": "(100)", "cells_in_the_ending": 1, "outer_planes_before_relaxing": "KH, KH at 2.8 Å", "on_the_relaxed_bare_face": "each element's outermost atom lies at a depth of 0.0 Å for K and 0.0 Å for H", "hse06_gap_eV": 4.51, "r2scan_rvv10_gap_without_spin_orbit_coupling_eV": 3.82, "spin_orbit_coupling_included": false, "bare_ionisation_energy_eV": 4.46, "bare_electron_affinity_eV": -0.05}, "film": {"formula": "TmMg", "space_group": "Pm-3m", "lattice_lengths_A": [3.736, 3.736, 3.736], "face": "(100)", "cells_in_the_ending": 1, "outer_planes_before_relaxing": "Tm, Mg at 1.9 Å", "on_the_relaxed_bare_face": "each element's outermost atom lies at a depth of 0.0 Å for Tm and 1.8 Å for Mg", "note": "The lattice lengths are the unstrained crystal's, and the bare levels the strained film's.", "bare_work_function_eV": 3.14}, "fit": "9 cells of TmMg(100) on 8 of KH(100), with [001] along [001], in 126.5 Å² and 184 atoms; the film is strained by +0.4% and +0.4% in the plane and −0.4% along its normal", "values": {"electron_barrier_eV": 0.6, "hole_barrier_eV": 3.9, "work_of_separation_J_per_m2": 0.53, "shortest_distance_across_A": 2.06, "interface_dipole_eV": 2.58}, "standard_errors": {}, "definitions": {"electron_barrier_eV": "The substrate's conduction edge less the Fermi level.", "hole_barrier_eV": "The Fermi level less the substrate's valence edge.", "work_of_separation_J_per_m2": "The energy to part the interface into two relaxed slabs, with the film still strained.", "shortest_distance_across_A": "The shortest distance between an atom of the substrate and one of the film.", "interface_dipole_eV": "How far joining raises the film's levels against the substrate's, from where a common vacuum level puts them."}, "search": ["the learned potential PET-MAD, with D3's dispersion, relaxed 32 placings of 2 pairs of endings, and has a work of separation of 0.58 J/m² for this one", "KH ends, before relaxing and in one cell of its face, in KH, KH at 2.8 Å", "TmMg ends, before relaxing and in one cell of its face, in Tm, Mg at 1.9 Å", "the potential has no spin, and was given Y in place of Tm"], "other_endings": ["in the same DFT with TmMg ending in Mg, Tm at 1.9 Å, which ranks 0.22 J/m² behind: electron barrier 1.24 eV, hole barrier 3.27 eV, dipole +2.36 eV and work of separation 0.34 J/m², with a bare work function of 3.56 eV for TmMg and Mg–H nearest across (its joined cell's furthest atom, of Mg, moved 0.79 Å)"], "bonding": "shortest distance across 2.06 Å (Tm–H, the film's atom first); contacts within 1.17 times their covalent radii and 0.7 Å of both atoms' shortest: Tm–H 7.9 per nm² at 2.06–2.30 Å, Tm–K 0.8 per nm² at 3.44 Å", "structure": {"cell_A": [[7.953, 7.953, 0.0], [-7.953, 7.953, 0.0], [0.0, 0.0, 48.0]], "symbols": "K H K H K H K H K H K H K H K H K H K H K H K H K H K H K H K H K H K H K H K H K H K H K H K H K H K H K H K H K H K H K H K H K H K H K H K H K H K H K H K H K H K H K H K H K H K H K H K H K H K H K H K H K H K H K H K H Mg Tm Mg Tm Mg Tm Mg Tm Mg Tm Mg Tm Mg Tm Mg Tm Mg Tm Mg Tm Mg Tm Mg Tm Mg Tm Mg Tm Mg Tm Mg Tm Mg Tm Mg Tm Mg Tm Mg Tm Mg Tm Mg Tm Mg Tm Mg Tm Mg Tm Mg Tm Mg Tm Mg Tm Mg Tm Mg Tm Mg Tm Mg Tm Mg Tm Mg Tm Mg Tm Mg Tm", "substrate_atoms": 112, "positions_from_the_learned_potential_A": [[-0.0, 7.95, 7.18], [-1.99, 5.96, 7.23], [-1.98, 5.97, 9.99], [-3.98, 7.96, 9.99], [-3.98, 3.98, 12.8], [-1.99, 5.96, 12.8], [-1.99, 5.96, 15.61], [-0.0, 3.98, 15.61], [-3.98, 3.98, 18.42], [-1.99, 5.96, 18.42], [-1.96, 5.99, 21.13], [3.97, 11.9, 21.33], [-3.75, 4.19, 24.1], [-1.93, 6.0, 23.71], [-0.0, 11.93, 7.18], [-1.99, 9.94, 7.23], [-1.98, 9.95, 9.99], [3.97, 3.98, 9.99], [-3.98, 7.95, 12.8], [-1.99, 9.94, 12.8], [-1.99, 9.94, 15.61], [-0.0, 7.95, 15.61], [-3.98, 7.95, 18.42], [-1.99, 9.94, 18.42], [-1.99, 9.95, 21.12], [-4.01, 7.98, 21.37], [-3.96, 7.86, 24.14], [-1.59, 8.78, 26.08], [3.98, 3.98, 7.18], [1.98, 1.99, 7.23], [-5.96, 9.95, 9.99], [-0.0, 3.98, 9.99], [0.0, 0.0, 12.8], [1.99, 1.99, 12.8], [1.99, 1.99, 15.61], [-3.98, 7.95, 15.61], [0.0, 0.0, 18.42], [1.99, 1.99, 18.42], [-5.96, 9.93, 21.13], [0.0, 15.89, 21.47], [-7.72, 8.03, 24.28], [-5.85, 9.94, 24.8], [3.98, 7.95, 7.18], [1.98, 5.96, 7.23], [2.0, 5.97, 9.99], [-0.0, 7.96, 9.99], [0.0, 3.98, 12.8], [1.99, 5.96, 12.8], [1.99, 5.96, 15.61], [3.98, 3.98, 15.61], [0.0, 3.98, 18.42], [1.99, 5.96, 18.42], [1.98, 6.01, 21.08], [0.06, 3.93, 21.38], [-0.21, 3.88, 24.13], [0.96, 6.19, 26.01], [3.98, 11.93, 7.18], [1.98, 9.94, 7.23], [2.0, 9.95, 9.99], [-0.0, 11.93, 9.99], [0.0, 7.95, 12.8], [1.99, 9.94, 12.8], [1.99, 9.94, 15.61], [3.98, 7.95, 15.61], [0.0, 7.95, 18.42], [1.99, 9.94, 18.42], [2.01, 9.95, 21.16], [0.05, 8.0, 21.35], [-0.08, 7.77, 24.23], [1.17, 8.95, 26.09], [-3.98, 7.95, 7.18], [1.98, 13.92, 7.23], [-5.96, 5.97, 9.99], [-0.0, 0.0, 9.99], [0.0, 11.93, 12.8], [-5.96, 5.96, 12.8], [1.99, 13.92, 15.61], [-3.98, 3.98, 15.61], [0.0, 11.93, 18.42], [1.99, 13.92, 18.42], [-5.94, 5.95, 21.14], [-0.02, 11.95, 21.37], [-0.08, 12.18, 24.23], [2.17, 13.64, 24.81], [7.95, 7.95, 7.18], [5.96, 5.96, 7.23], [-1.98, 13.93, 9.99], [3.97, 7.96, 9.99], [3.98, 3.98, 12.8], [5.96, 5.96, 12.8], [5.96, 5.96, 15.61], [-0.0, 11.93, 15.61], [3.98, 3.98, 18.42], [-1.99, 13.92, 18.42], [-1.99, 13.89, 21.14], [3.94, 3.98, 21.35], [3.54, 4.1, 24.13], [-2.38, 13.41, 24.88], [-0.0, 3.98, 7.18], [5.96, 9.94, 7.23], [-1.98, 2.0, 9.99], [-3.98, 3.98, 9.99], [3.98, 7.95, 12.8], [-1.99, 1.99, 12.8], [-1.99, 1.99, 15.61], [7.95, 7.95, 15.61], [3.98, 7.95, 18.42], [-1.99, 1.99, 18.42], [-1.98, 2.0, 21.12], [4.03, 7.93, 21.37], [4.37, 7.88, 24.22], [5.73, 10.1, 24.82], [-2.82, 4.97, 40.82], [2.48, 12.92, 38.83], [-2.82, 4.97, 36.89], [2.48, 12.92, 34.99], [-2.82, 4.97, 33.13], [2.47, 12.93, 31.17], [-2.92, 4.86, 29.14], [2.34, 13.22, 27.11], [-0.17, 7.62, 40.82], [-2.82, 7.62, 38.83], [-0.17, 7.62, 36.89], [-2.82, 7.62, 34.99], [-0.17, 7.62, 33.13], [-2.81, 7.62, 31.21], [-0.16, 7.61, 29.39], [-2.74, 7.66, 27.55], [2.48, 10.27, 40.82], [-0.17, 10.27, 38.83], [2.48, 10.27, 36.89], [-0.17, 10.27, 34.99], [2.48, 10.27, 33.13], [-0.17, 10.26, 31.19], [2.58, 10.36, 29.11], [-0.23, 10.04, 27.34], [-0.17, 2.32, 40.82], [5.13, 10.27, 38.83], [-0.17, 2.32, 36.89], [5.13, 10.27, 34.99], [-0.17, 2.32, 33.13], [5.13, 10.26, 31.19], [-0.14, 2.37, 29.33], [5.39, 10.18, 27.11], [2.48, 4.97, 40.82], [-0.17, 4.97, 38.83], [2.48, 4.97, 36.89], [-0.17, 4.97, 34.99], [2.48, 4.97, 33.13], [-0.17, 4.98, 31.21], [2.62, 4.86, 29.19], [-0.1, 5.03, 27.53], [5.14, 7.62, 40.82], [2.48, 7.62, 38.83], [5.13, 7.62, 36.89], [2.48, 7.62, 34.99], [5.13, 7.62, 33.13], [2.47, 7.62, 31.19], [4.99, 7.65, 29.21], [2.26, 7.53, 27.3], [-5.47, 7.62, 40.82], [-0.17, 15.57, 38.83], [-5.47, 7.62, 36.89], [-0.17, 15.57, 34.99], [-5.47, 7.62, 33.13], [-0.2, 15.55, 31.22], [-5.43, 7.67, 29.32], [-0.2, 15.56, 27.8], [-2.82, 10.27, 40.82], [-5.47, 10.27, 38.83], [-2.82, 10.27, 36.89], [-5.47, 10.27, 34.99], [-2.82, 10.27, 33.13], [-5.47, 10.27, 31.22], [-2.93, 10.4, 29.19], [-5.65, 10.12, 27.14], [-0.17, 12.92, 40.82], [-2.82, 12.92, 38.83], [-0.17, 12.92, 36.89], [-2.82, 12.92, 34.99], [-0.17, 12.92, 33.13], [-2.79, 12.95, 31.19], [-0.15, 12.78, 29.21], [-2.64, 13.11, 27.11]], "relaxed_positions_A": [[-0.0, 7.95, 7.18], [-1.99, 5.96, 7.23], [-1.98, 5.97, 9.99], [-3.98, 7.96, 9.99], [-3.98, 3.98, 12.8], [-1.99, 5.96, 12.8], [-1.99, 5.96, 15.61], [0.0, 3.98, 15.61], [-3.98, 3.98, 18.42], [-1.99, 5.96, 18.42], [-1.96, 5.99, 21.14], [3.96, 11.9, 21.22], [-3.79, 4.13, 24.13], [-1.98, 5.95, 23.62], [-0.0, 11.93, 7.18], [-1.99, 9.94, 7.23], [-1.98, 9.95, 9.99], [3.97, 3.98, 9.99], [-3.98, 7.95, 12.8], [-1.99, 9.94, 12.8], [-1.99, 9.94, 15.61], [0.0, 7.95, 15.61], [-3.98, 7.95, 18.42], [-1.99, 9.94, 18.42], [-1.93, 9.94, 21.22], [-4.04, 7.99, 21.31], [-3.81, 7.86, 24.37], [-1.58, 8.56, 26.17], [3.98, 3.98, 7.18], [1.98, 1.99, 7.23], [-5.96, 9.95, 9.99], [-0.0, 3.98, 9.99], [0.0, 0.0, 12.8], [1.99, 1.99, 12.8], [1.99, 1.99, 15.61], [-3.98, 7.95, 15.61], [0.0, 0.0, 18.42], [1.99, 1.99, 18.42], [-5.93, 9.96, 21.23], [0.02, 15.9, 21.46], [-7.58, 8.14, 24.39], [-5.8, 10.0, 24.94], [3.98, 7.95, 7.18], [1.98, 5.96, 7.23], [2.0, 5.97, 9.99], [-0.0, 7.96, 9.99], [0.0, 3.98, 12.8], [1.99, 5.96, 12.8], [1.99, 5.96, 15.61], [3.98, 3.98, 15.61], [0.0, 3.98, 18.42], [1.99, 5.96, 18.42], [1.99, 6.04, 21.18], [0.06, 3.9, 21.32], [-0.16, 4.04, 24.38], [0.7, 6.21, 26.15], [3.98, 11.93, 7.18], [1.98, 9.94, 7.23], [2.0, 9.95, 9.99], [-0.0, 11.93, 9.99], [0.0, 7.95, 12.8], [1.99, 9.94, 12.8], [1.99, 9.94, 15.61], [3.98, 7.95, 15.61], [0.0, 7.95, 18.42], [1.99, 9.94, 18.42], [1.98, 9.91, 21.27], [0.0, 7.97, 21.11], [-0.1, 7.73, 24.25], [0.96, 8.77, 26.24], [-3.98, 7.95, 7.18], [1.98, 13.92, 7.23], [-5.96, 5.97, 9.99], [-0.0, 0.0, 9.99], [0.0, 11.93, 12.8], [-5.96, 5.96, 12.8], [1.99, 13.92, 15.61], [-3.98, 3.98, 15.61], [0.0, 11.93, 18.42], [1.99, 13.92, 18.42], [-5.92, 5.93, 21.26], [0.01, 12.02, 21.22], [-0.04, 12.26, 24.37], [2.26, 13.69, 24.94], [7.95, 7.95, 7.18], [5.96, 5.96, 7.23], [-1.98, 13.93, 9.99], [3.97, 7.96, 9.99], [3.98, 3.98, 12.8], [5.96, 5.96, 12.8], [5.96, 5.96, 15.61], [0.0, 11.93, 15.61], [3.98, 3.98, 18.42], [-1.99, 13.92, 18.42], [-2.0, 13.89, 21.25], [3.97, 3.98, 21.22], [3.7, 3.99, 24.14], [-2.36, 13.44, 25.0], [-0.0, 3.98, 7.18], [5.96, 9.94, 7.23], [-1.98, 2.0, 9.99], [-3.98, 3.98, 9.99], [3.98, 7.95, 12.8], [-1.99, 1.99, 12.8], [-1.99, 1.99, 15.61], [7.95, 7.95, 15.61], [3.98, 7.95, 18.42], [-1.99, 1.99, 18.42], [-2.0, 2.01, 21.25], [4.1, 7.95, 21.18], [4.46, 7.9, 24.39], [5.77, 10.19, 24.96], [-2.84, 4.97, 40.58], [2.46, 12.92, 38.59], [-2.84, 4.97, 36.65], [2.46, 12.92, 34.75], [-2.84, 4.97, 32.89], [2.43, 12.94, 31.02], [-2.93, 4.89, 29.19], [2.4, 13.21, 27.18], [-0.19, 7.62, 40.58], [-2.84, 7.62, 38.59], [-0.19, 7.62, 36.65], [-2.84, 7.62, 34.75], [-0.19, 7.62, 32.89], [-2.85, 7.62, 31.1], [-0.19, 7.62, 29.43], [-2.76, 7.66, 27.66], [2.47, 10.27, 40.58], [-0.19, 10.27, 38.59], [2.46, 10.27, 36.65], [-0.19, 10.27, 34.75], [2.46, 10.27, 32.89], [-0.19, 10.27, 31.06], [2.52, 10.33, 29.04], [-0.35, 9.96, 27.29], [-0.19, 2.32, 40.58], [5.11, 10.27, 38.59], [-0.19, 2.32, 36.65], [5.11, 10.27, 34.75], [-0.19, 2.32, 32.89], [5.13, 10.24, 31.02], [-0.15, 2.34, 29.28], [5.37, 10.25, 27.2], [2.47, 4.97, 40.58], [-0.19, 4.97, 38.59], [2.46, 4.97, 36.65], [-0.19, 4.97, 34.75], [2.46, 4.97, 32.89], [-0.19, 4.96, 31.11], [2.6, 4.88, 29.21], [-0.14, 5.03, 27.68], [5.12, 7.62, 40.58], [2.46, 7.62, 38.59], [5.12, 7.62, 36.65], [2.46, 7.62, 34.75], [5.11, 7.62, 32.89], [2.46, 7.62, 31.06], [4.95, 7.65, 29.1], [2.14, 7.43, 27.27], [-5.49, 7.62, 40.58], [-0.19, 15.57, 38.59], [-5.49, 7.62, 36.65], [-0.19, 15.57, 34.75], [-5.49, 7.62, 32.89], [-0.22, 15.54, 31.06], [-5.46, 7.66, 29.27], [-0.21, 15.57, 27.74], [-2.84, 10.27, 40.58], [-5.49, 10.27, 38.59], [-2.84, 10.27, 36.65], [-5.49, 10.27, 34.75], [-2.84, 10.27, 32.89], [-5.5, 10.26, 31.07], [-2.92, 10.4, 29.22], [-5.6, 10.17, 27.22], [-0.19, 12.92, 40.58], [-2.84, 12.92, 38.59], [-0.19, 12.92, 36.65], [-2.84, 12.92, 34.75], [-0.19, 12.92, 32.89], [-2.77, 12.99, 31.05], [-0.16, 12.77, 29.1], [-2.69, 13.07, 27.15]], "largest_force_eV_per_A": 0.041}, "notes_on_the_results": {"warnings": ["The joined cell has rearranged, moving an atom of H in KH by 2.7 Å, and another search could end elsewhere.", "The crystals have begun to react or mix, and the values include that. These atoms have lost at least half of their shortest bonds to their own crystal, and are bonded to the other: 3 H of KH (from K to Tm)."]}, "run_times": ["structure search with the learned potential PET-MAD and D3 (184 atoms): 258 s on 16 vCPUs (AMD EPYC).", "r²SCAN+rVV10 potentials and edges of a bulk crystal in our DFT code (2 atoms): 6 s on 16 vCPUs (Intel Xeon).", "HSE06 band edges of a bulk crystal in our DFT code (2 atoms): 4 s on 16 vCPUs (AMD EPYC).", "r²SCAN+rVV10 relaxation of a slab in our DFT code (184 atoms): 1,339 s on 16 vCPUs (AMD EPYC).", "r²SCAN+rVV10 single point of a slab in our DFT code, 2 runs (184 atoms): 309 to 394 s each on 60 vCPUs (AMD EPYC, Intel Xeon).", "r²SCAN+rVV10 relaxation of a slab in our DFT code, 4 runs (72 to 184 atoms): 49 to 459 s each on 16 vCPUs (AMD EPYC).", "r²SCAN+rVV10 single point of a slab in our DFT code, 3 runs (72 to 112 atoms): 58 to 150 s each on 16 vCPUs (AMD EPYC)."]}